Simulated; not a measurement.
{"material": "Fm-3m VH₂(111) on R-3 ZnGeO₃(0001)", "family": "metals on semiconductors and insulators", "design": {"substrate": "ZnGeO3", "film": "VH2", "fit": 1}, "method": "One abrupt interface between two stoichiometric slabs in vacuum, at 0 K, with the film strained to the substrate. Indices are on the axes of each space group's standard setting. Each crystal was relaxed beforehand in r²SCAN+rVV10 in VASP. The learned potential PET-MAD ranked its faces and endings, and with D3 chose the arrangement, and but for magnetic metals and some other magnets set the film's thinning and inner displacements and each slab's far face, which DFT holds as they are. r²SCAN+rVV10 in our DFT code (PAW, 480 eV, dipole correction) relaxed up to 6 Å on each side of the interface, and the same atoms of each slab alone, for up to three pairs of endings. The values are those of the pair with the highest work of separation less the cost of its two cuts, which is the potential's less what the bare slabs gain in DFT. Band edges are those of the unstrained bulk crystals in HSE06, plus any spin–orbit shift from r²SCAN in VASP, lined up by the atoms' potentials in each slab's middle, and followed to the interface along any field there.", "check_against_measurements": {"summary": "The barriers were compared with published measurements on 249 pairs, whatever face was measured and with a pair's two barriers related by its measured gap, and were 0.45 eV off for electrons and 0.53 for holes (root mean square), with the largest misses on wide gaps. Their differences between two substrates under one metal beat predicting none, though for electrons only narrowly without the gaps of over 5 eV, but those between two metals on one substrate didn't: they were 0.44 eV off against 0.38, though 70% of those measured at 0.2 eV or more had the right sign. The works were compared with those of 62 pairs, mostly from liquid drops on ceramics or glass and then raised by 28% (the median by which the solid metals' calculated surface energies exceed their liquids' measured surface tensions), and were 0.76 J/m² too high on average, most of all on nitrides, SiC and diamond, and their differences were worse than predicting none (1.04 against 0.54 J/m²). The dipole is unchecked. Where two metals' barriers were calculated to differ by 0.65 eV or more, the measured difference was typically a third of that, so a ranking of metals is the calculation's, and may not hold in real contacts. The 25 electron barriers that were calculated at 0.6 eV or less, with 1.5 eV or more for holes, were 0.5 eV too low on average. About a fifth of the library was added after this comparison: most of its magnets, ordered alloys and semimetals, every crystal of over 24 atoms, and those with Pr, Nd or a noble gas. Eleven electron barriers with those metals, seven of them Cr's, were then 0.77 eV off, or 0.43 without Cr on BN, which was 2.2 eV too low. Three more were stopped unfinished.", "properties": {"electron barrier": {"bar": "missed, with an error in a change of substrate of 0.63 eV, against a bar of 0.40 and 1.31 for predicting no change", "least_change_taken_as_resolved": "0.65 eV"}, "hole barrier": {"bar": "missed, with an error in a change of substrate of 0.80 eV, against a bar of 0.40 and 1.71 for predicting no change", "least_change_taken_as_resolved": "0.8 eV"}}, "failed": {"a barrier's change between two metals on one substrate": "an error of 0.44 eV, against a bar of 0.40 and 0.38 for predicting no change", "work of separation": "an error in a change of 1.04 J/m², against a bar of 0.45 and 0.54 for predicting no change"}}, "known_limit": "Against measurements of liquid metals on crystals with a gap, this method's works of separation did worse than predicting no change. They are those of ideal, clean faces, and can be many times the measured ones, above all on diamond, SiC and nitrides. Our DFT code often warns that a k-mesh, which is shifted off Γ, lacks the crystal's symmetry. For 107 bulk crystals with that warning, the HSE06 gaps were within 0.1 eV of VASP's. Its effect on the slabs is untested.", "warnings": ["VH₂ is taken to have no magnetic order, and so has no spin here, whether or not r²SCAN would give it a moment.", "Nothing tests how far the two crystals would react in time, or whether this interface could be grown. Other faces, endings or oxygen contents can give very different values."], "substrate": {"formula": "ZnGeO3", "space_group": "R-3", "lattice_lengths_A": [4.965, 4.965, 13.788], "face": "(0001)", "cells_in_the_ending": 1, "outer_planes_before_relaxing": "Zn, O₃ at 0.8 Å, Ge₂ at 1.8 Å, O₃ at 2.9 Å", "on_the_relaxed_bare_face": "each element's outermost atom lies at a depth of 0.0 Å for Zn, 0.3 Å for O and 1.2 Å for Ge", "hse06_gap_eV": 4.46, "r2scan_rvv10_gap_without_spin_orbit_coupling_eV": 3.2, "spin_orbit_coupling_included": true, "bare_ionisation_energy_eV": 7.7, "bare_electron_affinity_eV": 3.24}, "film": {"formula": "VH2", "space_group": "Fm-3m", "lattice_lengths_A": [4.182, 4.182, 4.182], "face": "(111)", "cells_in_the_ending": 1, "outer_planes_before_relaxing": "H, V at 0.6 Å, H at 1.2 Å, H at 2.4 Å", "on_the_relaxed_bare_face": "each element's outermost atom lies at a depth of 0.0 Å for H and 0.9 Å for V", "note": "The lattice lengths are the unstrained crystal's, and the bare levels the strained film's.", "bare_work_function_eV": 4.58}, "fit": "3 cells of VH₂(111) on 1 of ZnGeO₃(0001), with [11-2] along [1-210], in 21.4 Å² and 76 atoms; the film is strained by −3.0% and −3.0% in the plane and +1.6% along its normal", "values": {"electron_barrier_eV": 1.18, "hole_barrier_eV": 3.28, "work_of_separation_J_per_m2": 0.99, "shortest_distance_across_A": 2.19, "interface_dipole_eV": 0.15}, "standard_errors": {}, "definitions": {"electron_barrier_eV": "The substrate's conduction edge less the Fermi level.", "hole_barrier_eV": "The Fermi level less the substrate's valence edge.", "work_of_separation_J_per_m2": "The energy to part the interface into two relaxed slabs, with the film still strained.", "shortest_distance_across_A": "The shortest distance between an atom of the substrate and one of the film.", "interface_dipole_eV": "How far joining raises the film's levels against the substrate's, from where a common vacuum level puts them."}, "search": ["the learned potential PET-MAD, with D3's dispersion, relaxed 32 placings, and has a work of separation of 1.39 J/m² for this one", "ZnGeO₃ ends, before relaxing and in one cell of its face, in Zn, O₃ at 0.8 Å, Ge₂ at 1.8 Å, O₃ at 2.9 Å", "VH₂ ends, before relaxing and in one cell of its face, in H, V at 0.6 Å, H at 1.2 Å, H at 2.4 Å"], "other_endings": [], "bonding": "shortest distance across 2.19 Å (H–Zn, the film's atom first); contacts within 1.17 times their covalent radii and 0.7 Å of both atoms' shortest: V–Zn 14.0 per nm² at 2.76–2.77 Å", "structure": {"cell_A": [[4.965, 0.0, 0.0], [-2.483, 4.3, 0.0], [0.0, 0.0, 40.32]], "symbols": "Zn O O O Ge Ge O O O Zn Zn O O O Ge Ge O O O Zn Zn O O O Ge Ge O O O Zn Zn O O O Ge Ge O O O Zn H V H H V H H V H H V H H V H H V H H V H H V H H V H H V H H V H H V H", "substrate_atoms": 40, "positions_from_the_learned_potential_A": [[-2.48, 4.3, 6.79], [1.58, 2.68, 7.07], [4.01, 1.6, 7.07], [1.86, 0.02, 7.07], [-0.0, 2.87, 8.02], [2.48, 1.43, 8.18], [0.87, 1.6, 9.18], [-1.53, 2.75, 9.18], [0.67, 4.25, 9.18], [2.48, 4.3, 10.0], [0.0, 2.87, 10.89], [4.11, 1.25, 11.68], [1.51, 0.12, 11.68], [1.83, 2.93, 11.68], [2.48, 1.43, 12.59], [2.48, 4.3, 12.88], [3.34, 0.19, 13.79], [0.97, 1.31, 13.79], [3.13, 2.8, 13.79], [-0.0, 2.87, 14.57], [2.48, 1.43, 15.5], [-0.86, 4.11, 16.27], [1.51, 2.99, 16.27], [-0.65, 1.5, 16.27], [0.0, 0.0, 17.18], [-0.0, 2.87, 17.48], [-1.62, 3.05, 18.39], [0.97, 4.18, 18.39], [0.65, 1.37, 18.39], [2.48, 1.43, 19.07], [-2.48, 4.3, 20.03], [1.61, 2.71, 20.91], [4.02, 1.55, 20.91], [1.82, 0.04, 20.91], [-0.0, 2.87, 21.87], [2.48, 1.43, 22.0], [0.91, 1.63, 23.01], [-1.53, 2.69, 23.01], [0.61, 4.28, 23.01], [-0.0, 0.0, 23.44], [2.49, 1.44, 33.53], [-1.64, 2.88, 32.7], [1.66, 2.88, 32.1], [-1.65, 2.88, 30.94], [1.66, 2.88, 30.29], [2.49, 1.45, 29.65], [1.66, 2.88, 28.49], [2.49, 1.45, 27.85], [-1.65, 2.88, 27.21], [2.49, 1.44, 26.06], [-1.64, 2.86, 25.45], [1.68, 2.9, 24.83], [0.01, 2.88, 33.53], [3.32, 0.01, 32.7], [1.66, 0.01, 32.1], [3.32, 0.02, 30.94], [1.66, 0.02, 30.29], [0.01, 2.88, 29.65], [1.66, 0.01, 28.49], [0.01, 2.88, 27.85], [3.32, 0.01, 27.21], [0.01, 2.87, 26.06], [3.29, 0.01, 25.44], [1.64, 0.01, 24.83], [0.01, 0.01, 33.53], [0.84, 1.44, 32.7], [-0.82, 1.44, 32.1], [0.84, 1.45, 30.94], [-0.82, 1.45, 30.29], [0.01, 0.02, 29.65], [-0.82, 1.45, 28.49], [0.01, 0.01, 27.85], [0.83, 1.44, 27.21], [0.01, 0.01, 26.08], [0.84, 1.46, 25.44], [-0.81, 1.42, 24.82]], "relaxed_positions_A": [[-2.48, 4.3, 6.79], [1.58, 2.68, 7.07], [4.01, 1.6, 7.07], [1.86, 0.02, 7.07], [-0.0, 2.87, 8.02], [2.48, 1.43, 8.18], [0.87, 1.6, 9.18], [-1.53, 2.75, 9.18], [0.67, 4.25, 9.18], [2.48, 4.3, 10.0], [0.0, 2.87, 10.89], [4.11, 1.25, 11.68], [1.51, 0.12, 11.68], [1.83, 2.93, 11.68], [2.48, 1.43, 12.59], [2.48, 4.3, 12.88], [3.34, 0.19, 13.79], [0.97, 1.31, 13.79], [3.13, 2.8, 13.79], [0.0, 2.87, 14.57], [2.48, 1.43, 15.5], [-0.86, 4.11, 16.27], [1.51, 2.99, 16.27], [-0.65, 1.5, 16.27], [0.0, 0.0, 17.18], [0.0, 2.87, 17.48], [-1.62, 3.05, 18.39], [0.97, 4.18, 18.39], [0.65, 1.37, 18.39], [2.48, 1.43, 19.15], [-2.48, 4.3, 20.1], [1.61, 2.7, 20.88], [4.01, 1.57, 20.88], [1.84, 0.05, 20.88], [0.0, 2.87, 21.87], [2.49, 1.44, 22.03], [0.91, 1.62, 22.99], [-1.54, 2.72, 22.99], [0.64, 4.28, 22.99], [0.0, 0.0, 23.55], [2.48, 1.42, 33.9], [-1.66, 2.86, 33.07], [1.65, 2.86, 32.47], [-1.66, 2.86, 31.31], [1.65, 2.86, 30.66], [2.48, 1.43, 30.02], [1.65, 2.86, 28.84], [2.48, 1.43, 28.18], [-1.66, 2.87, 27.53], [2.48, 1.44, 26.37], [-1.66, 2.87, 25.76], [1.66, 2.88, 24.99], [0.0, 2.86, 33.9], [3.31, -0.01, 33.07], [1.65, -0.01, 32.47], [3.31, -0.0, 31.31], [1.65, -0.0, 30.66], [-0.0, 2.86, 30.02], [1.66, -0.0, 28.84], [-0.0, 2.87, 28.18], [3.31, 0.0, 27.53], [-0.0, 2.87, 26.36], [3.31, 0.0, 25.76], [1.65, 0.01, 24.99], [0.0, -0.01, 33.9], [0.83, 1.42, 33.07], [-0.83, 1.42, 32.47], [0.83, 1.43, 31.31], [-0.83, 1.43, 30.66], [-0.0, -0.0, 30.02], [-0.83, 1.44, 28.84], [-0.0, -0.0, 28.21], [0.82, 1.43, 27.52], [0.0, 0.01, 26.4], [0.83, 1.44, 25.76], [-0.83, 1.43, 24.99]], "largest_force_eV_per_A": 0.075}, "run_times": ["structure search with the learned potential PET-MAD and D3 (76 atoms): 161 s on 16 vCPUs (AMD EPYC).", "r²SCAN+rVV10 potentials and edges of a bulk crystal in our DFT code (10 atoms): 5 s on 16 vCPUs (AMD EPYC).", "HSE06 band edges of a bulk crystal in our DFT code (10 atoms): 26 s on 16 vCPUs (Intel Xeon).", "r²SCAN+rVV10 relaxation of a slab in our DFT code, 3 runs (36 to 76 atoms): 38 to 223 s each on 16 vCPUs (Intel Xeon).", "r²SCAN+rVV10 single point of a slab in our DFT code, 3 runs (36 to 76 atoms): 29 to 139 s each on 16 vCPUs (Intel Xeon)."]}